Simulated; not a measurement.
{"title": "Diffusion of Cl through Mo₃Al, as an interstitial", "series": ["Cl in intermetallic compounds, between the sites", "Light impurities in Mo₃Al, between the sites"], "method": "Plane-wave PAW DFT in VASP 6.6.1, in a neutral periodic cell of the ideal crystal, of fixed size, with no spin–orbit coupling. The supercells have no spin, though PBEsol tested the guest's main structures for a moment. The learned potentials PET-MAD-S 1.6 and PET-OMat-S 1.0 proposed structures and shaped the optimiser's steps, and give none of the values. r²SCAN relaxed them with quicker settings: a coarse 2×2×2 k-mesh, a smearing of 0.2 eV, a cutoff of 400 eV, and softer PAW datasets, some with fewer semicore shells. Those also gave the guest's force constants, by central differences with the host held still. Its final energies are single points at 500 eV, with the recommended or harder datasets, on a 4×4×4 mesh in the coarse mesh's density (Harris's energy), extrapolated from a smearing of 0.1 eV to none. For those each structure was given any symmetry that it had within 0.1 Å, and stretched to those datasets' lattice, which was relaxed at 800 eV. r²SCAN+rVV10, PBEsol and RPBE gave single points at those structures on the coarse mesh, stretched to each one's own lattice (for r²SCAN+rVV10 only to first order, by the pressure), and take r²SCAN's correction for the mesh and its force constants. Each relaxed its own gases and elements.", "search": "Between them the potentials found 12 forms and tried 74 paths. r²SCAN's runs on those that could matter numbered 8 for single points, 2 for relaxations and 2 for searches for saddles. Each new saddle that converged was followed down to its ends. Twenty random cases were searched again, harder and from another seed but with the same potentials. They gave no path that was over 0.02 eV (1%) lower. The guest may push out a host atom that stays near, but the crystal has no other defect. In a real film, grain boundaries are often much faster than the lattice.", "definitions": "A migration barrier is the highest saddle of the lowest path found on which the guest can travel without end in those directions, over its lowest form. Directions are on the conventional cell's three axes. The diffusivity is a lone interstitial's, from harmonic transition-state theory for each hop found, summed over the crystal's network of them. It counts only the guest's own vibrations, and leaves out the host's, tunnelling, recrossing, expansion, melting and changes of phase. The theory fails where a barrier is under a few kT, and an error of 0.1 eV is 0.75 decades at 400 °C. The activation energy and D₀ are those of the tangent to ln D against 1/kT. The permeability is the interstitials' steady flux times a film's thickness, with 1 bar of each named gas on one side and no guest on the other. It assumes a dilute solution, surfaces in equilibrium with the gases, and that no compound of the guest forms, so under a reactive gas it's only a coefficient, to be scaled down to the guest's real activity. A relaxation volume is the defect's swelling of the crystal at a fixed shape: the rise in the cell's pressure times its volume, over the bulk modulus for an even scaling of the perfect crystal. A free crystal's can differ much where the crystal is anisotropic or its atoms shift under pressure, and a small one even in sign. The strain energy is roughly what the even swelling would release, and hasn't been taken off.", "known_errors": "We found no sound measurement for this sort of guest and host, so these values are unchecked. In tests, a still finer mesh moved barriers by up to 0.04 eV (3%) in eight cases, harder datasets at 600 eV by up to 0.01 eV (1%) in six, and a self-consistent density by as much in five. The fine mesh's own correction can be 0.2 eV (about 10%), so the path that the coarse one chose may not be quite the lowest. The cell's size wasn't tested. Relaxation volumes come from the coarse mesh, and were up to 12% off for five interstitials, and probably about 20% for copper's vacancy, though one doubtful test gave 50%. A hop that seemed to lie well under the highest had only one single point, which can miss its top.", "host": {"name": "Mo₃Al", "structure": "Cr₃Si type (A15)", "space_group": "Pm-3n (223)", "r²SCAN lattice constants, Å": [4.952, 4.952, 4.952], "r²SCAN bulk modulus, under a uniform stretch with no relaxation, GPa": 235, "supercell": "128 sites, about 14 Å or more from their images", "formation energy, eV per atom": {"r²SCAN": -0.26, "r²SCAN+rVV10": -0.25, "PBEsol": -0.24, "RPBE": -0.24}, "r²SCAN mean Bader charges, e": {"Mo": -0.4, "Al": 1.19}}, "traps": "In r²SCAN, the Al vacancy binds this guest by 5.63 eV. In r²SCAN, the Mo vacancy binds this guest by 5.89 eV. With vacancies in equilibrium, r²SCAN has at most about 10^-20 of the guests as interstitials at 400 °C. So a measured diffusivity would be that much lower, unless the guest moves faster with vacancies, which wasn't calculated. Such traps lower the effective diffusivity, but not the steady permeation by interstitials.", "values": {"migration barrier in all three dimensions, eV": {"static": {"r²SCAN": 0.3, "r²SCAN+rVV10": 0.31, "PBEsol": 0.35, "RPBE": 0.3}, "with zero-point energies": {"r²SCAN": 0.28, "r²SCAN+rVV10": 0.3, "PBEsol": 0.34, "RPBE": 0.29}}, "agreement": "r²SCAN, r²SCAN+rVV10, PBEsol and RPBE put the lowest static barrier from 0.30 to 0.35 eV, a spread of 17% of r²SCAN's value.", "diffusivity": {"log₁₀ D, with D in m²/s": {"100 °C": {"r²SCAN": -10.4, "r²SCAN+rVV10": -10.6, "PBEsol": -11.1, "RPBE": -10.5}, "400 °C": {"r²SCAN": -8.7, "r²SCAN+rVV10": -8.7, "PBEsol": -9.0, "RPBE": -8.7}, "800 °C": {"r²SCAN": -7.8, "r²SCAN+rVV10": -7.9, "PBEsol": -8.1, "RPBE": -7.9}}, "activation energy at 400 °C, eV": {"r²SCAN": 0.3, "r²SCAN+rVV10": 0.31, "PBEsol": 0.35, "RPBE": 0.3}, "log₁₀ D₀ at 400 °C, with D₀ in m²/s": {"r²SCAN": -6.4, "r²SCAN+rVV10": -6.4, "PBEsol": -6.4, "RPBE": -6.4}}, "log₁₀ of the permeability, in atoms m⁻¹ s⁻¹": {"under Cl₂": {"100 °C": {"r²SCAN": -73.6, "r²SCAN+rVV10": -72.2, "PBEsol": -68.7, "RPBE": -74.0}, "400 °C": {"r²SCAN": -33.0, "r²SCAN+rVV10": -32.2, "PBEsol": -30.3, "RPBE": -33.2}, "800 °C": {"r²SCAN": -14.1, "r²SCAN+rVV10": -13.6, "PBEsol": -12.4, "RPBE": -14.3}}, "under HCl and H₂": {"100 °C": {"r²SCAN": -86.9, "r²SCAN+rVV10": -85.4, "PBEsol": -81.5, "RPBE": -86.5}, "400 °C": {"r²SCAN": -40.6, "r²SCAN+rVV10": -39.7, "PBEsol": -37.6, "RPBE": -40.3}, "800 °C": {"r²SCAN": -19.0, "r²SCAN+rVV10": -18.5, "PBEsol": -17.1, "RPBE": -18.9}}}}, "the lowest form, in r²SCAN": {"form": "The guest lies 1.75 Å from the nearest site, which is one of Mo.", "guest's nearest atoms' distances, Å": {"Mo": [2.19, 2.19, 2.19], "Al": [2.34, 2.34]}, "guest's Bader charge, e": -1.21, "guest's Bader volume, Å³": 14.5, "quanta of the guest's vibrations, meV": [24, 55, 55], "relaxation volume, Å³": 20.5, "strain energy of the fixed cell, eV": 0.16, "atoms around the guest (x y z from it, Å)": "Mo 0.00 -1.55 -1.55; Mo 1.55 0.00 1.55; Mo -1.55 1.55 0.00; Al -1.35 -1.35 1.35; Al 1.35 1.35 -1.35; Mo 1.28 -2.51 1.23; Mo -2.51 -1.23 -1.28; Mo -1.23 1.28 2.51; Mo -1.28 1.23 -2.51; Mo 1.23 2.51 1.28; Mo 2.51 -1.28 -1.23"}, "the highest saddle for travel in all three dimensions, in r²SCAN": {"on a hop in which": "the guest moves 2.47 Å", "form": "The guest lies 1.5 Å from the nearest site, which is one of Al.", "guest's nearest atoms' distances, Å": {"Al": [2.06], "Mo": [2.15, 2.26, 2.26]}, "guest's Bader charge, e": -1.12, "guest's Bader volume, Å³": 14.1, "quanta of the guest's vibrations across the path, meV": [47, 63], "relaxation volume, Å³": 21.4, "strain energy of the fixed cell, eV": 0.17, "atoms around the guest (x y z from it, Å)": "Al 0.00 -1.27 1.62; Mo 0.00 2.15 -0.01; Mo 1.34 -1.05 -1.48; Mo -1.34 -1.05 -1.48; Mo 2.50 0.34 1.21; Mo -2.50 0.34 1.21; Mo 0.00 1.67 2.47; Mo 0.00 1.57 -2.55; Al -2.49 1.60 -1.29; Al 2.49 1.60 -1.29; Mo 0.00 -3.46 -0.05"}, "path": {"about": "These hops can be repeated without end, with any steps between forms that differ by under 0.35 Å, which are taken to have no barrier and aren't listed. Energies here are r²SCAN's with the quicker settings, which can be 0.1 eV or more off, over form A, which is the lowest. A form with no energy wasn't fully relaxed in DFT, and its shape may be a learned potential's.", "forms": {"A": {"energy, eV": 0.0, "form": "The guest lies 1.75 Å from the nearest site, which is one of Mo.", "guest's nearest atoms' distances, Å": {"Mo": [2.19, 2.19, 2.19], "Al": [2.34, 2.34]}}}, "hops": [{"from": "A", "to": "A", "in which": "the guest moves 2.47 Å", "top, eV": 0.27}]}, "run_times": ["a perfect crystal, relaxed in r²SCAN in VASP, 4 runs (1 to 8 atoms): 50 to 393 s each on 32 vCPUs (AMD EPYC, Intel Xeon).", "a perfect crystal, relaxed in PBEsol in VASP, 3 runs (1 to 8 atoms): 27 to 182 s each on 32 vCPUs (AMD EPYC).", "a perfect crystal, relaxed in RPBE in VASP, 3 runs (1 to 8 atoms): 27 to 259 s each on 32 vCPUs (AMD EPYC, Intel Xeon).", "a perfect crystal, relaxed in r²SCAN+rVV10 in VASP, 3 runs (1 to 8 atoms): 50 to 359 s each on 32 vCPUs (AMD EPYC, Intel Xeon).", "a reference gas, relaxed in r²SCAN in VASP, with its vibrations, 3 runs (2 atoms): 197 to 272 s each on 16 vCPUs (AMD EPYC).", "a reference gas, relaxed in PBEsol in VASP, with its vibrations, 3 runs (2 atoms): 118 to 195 s each on 16 vCPUs (AMD EPYC).", "a reference gas, relaxed in RPBE in VASP, with its vibrations, 3 runs (2 atoms): 90 to 118 s each on 16 vCPUs (AMD EPYC).", "a reference gas, relaxed in r²SCAN+rVV10 in VASP, with its vibrations, 3 runs (2 atoms): 550 to 918 s each on 16 vCPUs (AMD EPYC).", "single points in r²SCAN and r²SCAN+rVV10 in VASP, with Bader charges by critic2, and r²SCAN's levels on the fine mesh, 3 runs (128 to 129 atoms): 4,855 to 8,039 s each on 32 vCPUs (AMD EPYC, Intel Xeon).", "a PBEsol single point in VASP, on the coarse mesh, 3 runs (128 to 129 atoms): 1,296 to 1,859 s each on 16 vCPUs (AMD EPYC, Intel Xeon).", "a RPBE single point in VASP, on the coarse mesh, 3 runs (128 to 129 atoms): 1,434 to 1,863 s each on 16 vCPUs (AMD EPYC, Intel Xeon).", "a search for forms and paths with the learned potential PET-MAD-S 1.6, which only proposes structures (129 atoms): 3,667 s on 8 vCPUs (Intel Xeon).", "a search for forms and paths with the learned potential PET-OMat-S 1.0, which only proposes structures (129 atoms): 739 s on 8 vCPUs (Intel Xeon).", "the choice of the next runs, with any further paths from the learned potential PET-MAD-S 1.6, 3 runs: 2 s each on 4 vCPUs (AMD EPYC).", "a r²SCAN single point in VASP, to screen a proposed structure, 8 runs (129 atoms): 1,055 to 7,688 s each on 16 vCPUs (AMD EPYC, Intel Xeon).", "a r²SCAN relaxation in VASP, with the guest's force constants, 2 runs (129 atoms): 5,132 to 8,420 s each on 32 vCPUs (AMD EPYC, Intel Xeon).", "a r²SCAN search for a saddle in VASP, with the guest's force constants and a descent to its ends, 2 runs (129 atoms): 8,276 to 24,230 s each on 32 vCPUs (AMD EPYC, Intel Xeon).", "PBEsol single points in VASP, with and without spin, 2 runs (129 atoms): 2,479 to 3,606 s each on 16 vCPUs (AMD EPYC, Intel Xeon)."]}